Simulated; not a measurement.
{"material": "F-43m ErAuSn(110) on P-4m2 AlGaAs₂(112) [zincblende (110)]", "family": "junctions of semiconductors and insulators", "design": {"substrate": "AlGaAs2", "film": "ErAuSn", "fit": 1}, "method": "One abrupt interface between two stoichiometric slabs in vacuum, at 0 K, with the film strained to the substrate. Indices are on the axes of each space group's standard setting. Each crystal was relaxed beforehand in r²SCAN+rVV10 in VASP. The learned potential PET-MAD ranked its faces and endings, and with D3 chose the arrangement, and but for magnetic metals and some other magnets set the film's thinning and inner displacements and each slab's far face, which DFT holds as they are. r²SCAN+rVV10 in our DFT code (PAW, 480 eV, dipole correction) relaxed up to 6 Å on each side of the interface, and the same atoms of each slab alone, for up to three pairs of endings. The values are those of the pair with the highest work of separation less the cost of its two cuts, which is the potential's less what the bare slabs gain in DFT. Band edges are those of the unstrained bulk crystals in HSE06, plus any spin–orbit shift from r²SCAN in VASP, lined up by the atoms' potentials in each slab's middle, and followed to the interface along any field there.", "check_against_measurements": {"summary": "The valence offsets were compared with published measurements on 103 pairs, whatever face was measured, and the conduction offsets on 40, many of them derived from measured gaps. They were 0.91 and 0.93 eV off (root mean square). Half of the valence offsets were within 0.38 eV, but 19 missed by over 1 eV, and the worst by 3.9 eV. Sorted afterwards, those with a face that is said to be made neutral by a partly filled plane, or with a warning of a field, did no better than predicting no change, and those with a gap of over 6 eV were about 1.2 eV off. The work and the dipole are unchecked. About a fifth of the library was added after this comparison: most of its magnets, ordered alloys and semimetals, every crystal of over 24 atoms, and those with Pr, Nd or a noble gas.", "properties": {"valence offset": {"bar": "missed, with a mean error in a change of 0.92 eV, against a bar of 0.35 and 1.76 for predicting no change", "least_change_taken_as_resolved": "0.95 eV"}, "conduction offset": {"bar": "missed, with a mean error in a change of 0.70 eV, against a bar of 0.35 and 1.42 for predicting no change", "least_change_taken_as_resolved": "0.95 eV"}}}, "known_limit": "Where our DFT code holds a lanthanide's 4f shell in the core, it uses pslibrary's PAW files with an added f projector. That projector was set by agreement with VASP, so a repeat in VASP isn't wholly independent.", "warnings": ["The 4f electrons of Er are held in the core, as for a trivalent atom, by pslibrary's PAW files with an added f projector that was set by agreement with VASP.", "AlGaAs₂ is a small ordered cell, which stands for a crystal whose mixed atoms are usually disordered. Its gap and band edges may differ from a random one's by a few tenths of an eV.", "Nothing tests how far the two crystals would react in time, or whether this interface could be grown. Other faces, endings or oxygen contents can give very different values."], "caution": "Some of these results are doubtful; see the notes after them.", "substrate": {"formula": "AlGaAs2", "space_group": "P-4m2", "lattice_lengths_A": [3.996, 3.996, 5.672], "face": "(112)", "cells_in_the_ending": 1, "outer_planes_before_relaxing": "AlGaAs₂, AlGaAs₂ at 2.0 Å", "on_the_relaxed_bare_face": "each element's outermost atom lies at a depth of 0.0 Å for As, 0.7 Å for Ga and 0.7 Å for Al", "hse06_gap_eV": 1.75, "r2scan_rvv10_gap_without_spin_orbit_coupling_eV": 1.46, "spin_orbit_coupling_included": true, "bare_ionisation_energy_eV": 5.47, "bare_electron_affinity_eV": 3.72}, "film": {"formula": "ErAuSn", "space_group": "F-43m", "lattice_lengths_A": [6.618, 6.618, 6.618], "face": "(110)", "cells_in_the_ending": 1, "outer_planes_before_relaxing": "ErAuSn, ErAuSn at 2.3 Å", "on_the_relaxed_bare_face": "each element's outermost atom lies at a depth of 0.0 Å for Sn, 0.3 Å for Er and 0.3 Å for Au", "note": "The lattice lengths are the unstrained crystal's, and the bare levels the strained film's.", "hse06_gap_eV": 0.03, "r2scan_rvv10_gap_without_spin_orbit_coupling_eV": 0.1, "spin_orbit_coupling_included": true, "bare_ionisation_energy_eV": 3.92, "bare_electron_affinity_eV": 3.89}, "fit": "3 cells of ErAuSn(110) on 2 of AlGaAs₂(112), with [1-1-2] along [11-1], in 90.5 Å² and 178 atoms; the film is strained by −1.2% and −1.4% in the plane and +1.2% along its normal", "values": {"valence_offset_eV": 1.07, "conduction_offset_eV": -0.65, "work_of_separation_J_per_m2": 1.48, "shortest_distance_across_A": 2.57, "interface_dipole_eV": -0.48, "alignment": "straddling (type I), with the lower conduction edge in ErAuSn and the higher valence edge in ErAuSn"}, "standard_errors": {}, "definitions": {"valence_offset_eV": "The film's valence edge less the substrate's.", "conduction_offset_eV": "The film's conduction edge less the substrate's.", "work_of_separation_J_per_m2": "The energy to part the interface into two relaxed slabs, with the film still strained.", "shortest_distance_across_A": "The shortest distance between an atom of the substrate and one of the film.", "interface_dipole_eV": "How far joining raises the film's levels against the substrate's, from where a common vacuum level puts them."}, "search": ["the learned potential PET-MAD, with D3's dispersion, relaxed 32 placings, and has a work of separation of 1.37 J/m² for this one", "AlGaAs₂ ends, before relaxing and in one cell of its face, in AlGaAs₂, AlGaAs₂ at 2.0 Å", "ErAuSn ends, before relaxing and in one cell of its face, in ErAuSn, ErAuSn at 2.3 Å", "AlGaAs₂'s indices are on its ordered cell's axes, and its (112) is the (110) face of its parent zincblende", "the potential has no spin, and was given Y in place of Er"], "other_endings": [], "bonding": "shortest distance across 2.57 Å (Au–Ga, the film's atom first); contacts within 1.17 times their covalent radii and 0.7 Å of both atoms' shortest: Au–Ga 1.1 per nm² at 2.57 Å, Au–Al 1.1 per nm² at 2.57 Å, Au–As 2.2 per nm² at 2.65–2.80 Å, Sn–As 1.1 per nm² at 2.75 Å, Er–As 4.4 per nm² at 2.79–3.13 Å, Sn–Ga 1.1 per nm² at 2.81 Å, Sn–Al 1.1 per nm² at 2.89 Å, Er–Ga 2.2 per nm² at 2.98–3.06 Å, Er–Al 1.1 per nm² at 3.13 Å", "structure": {"cell_A": [[0.0, 8.007, 0.0], [-11.302, 0.0, 0.0], [0.0, 0.0, 57.6]], "symbols": "As Ga Al As As Ga Al As As Ga Al As As Ga Al As As Ga Al As As Ga Al As As Ga Al As As Ga Al As As Ga Al As As Ga Al As As Ga Al As As Ga Al As As Ga Al As As Ga Al As As Ga Al As As Ga Al As As Ga Al As As Ga Al As As Ga Al As As Ga Al As As Ga Al As As Ga Al As Er Au Sn Er Au Sn Er Au Sn Er Au Sn Er Au Sn Er Au Sn Er Au Sn Er Au Sn Er Au Sn Er Au Sn Er Au Sn Er Au Sn Er Au Sn Er Au Sn Er Au Sn Er Au Sn Er Au Sn Er Au Sn Er Au Sn Er Au Sn Er Au Sn Er Au Sn Er Au Sn Er Au Sn Er Au Sn Er Au Sn Er Au Sn Er Au Sn Er Au Sn Er Au Sn", "substrate_atoms": 88, "positions_from_the_learned_potential_A": [[-1.61, 1.96, 6.71], [-6.07, 3.95, 7.39], [-6.07, 7.97, 7.38], [-1.58, 5.96, 6.71], [-4.23, 7.96, 8.95], [-2.81, 1.95, 8.86], [-2.81, 5.96, 8.84], [-4.23, 3.96, 8.96], [-1.45, 5.95, 10.91], [-5.67, 7.95, 10.96], [-5.66, 3.96, 10.96], [-1.43, 1.96, 10.93], [-4.24, 3.95, 12.94], [-2.83, 5.95, 12.94], [-2.83, 1.95, 12.94], [-4.24, 7.96, 12.94], [-1.41, 1.96, 14.94], [-5.65, 3.96, 14.94], [-5.65, 7.96, 14.94], [-1.41, 5.96, 14.94], [-4.24, 7.97, 16.94], [-2.83, 1.96, 16.94], [-2.83, 5.97, 16.94], [-4.24, 3.97, 16.95], [-1.41, 5.97, 18.94], [-5.65, 7.98, 18.94], [-5.65, 3.97, 18.94], [-1.41, 1.97, 18.95], [-4.24, 3.98, 20.94], [-2.83, 5.98, 20.95], [-2.83, 1.98, 20.95], [-4.24, 7.99, 20.95], [-1.37, 2.0, 22.92], [-5.62, 3.96, 22.97], [-5.62, 0.0, 22.95], [-1.51, 5.96, 23.01], [-4.13, 0.08, 24.95], [-2.67, 2.04, 24.97], [-2.92, 5.96, 25.05], [-4.26, 3.89, 25.1], [-1.5, 5.97, 27.06], [-5.68, 0.27, 26.78], [-5.99, 3.63, 26.88], [-1.2, 2.1, 26.99], [-7.26, 1.96, 6.71], [-0.42, 3.95, 7.39], [-0.42, 7.97, 7.38], [-7.23, 5.96, 6.71], [-9.88, 7.96, 8.95], [-8.46, 1.95, 8.86], [-8.46, 5.96, 8.84], [-9.88, 3.96, 8.96], [-7.1, 5.95, 10.91], [-0.02, 7.95, 10.96], [-0.01, 3.96, 10.96], [-7.08, 1.96, 10.93], [-9.89, 3.95, 12.94], [-8.48, 5.95, 12.94], [-8.48, 1.95, 12.94], [-9.89, 7.96, 12.94], [-7.06, 1.96, 14.94], [-11.3, 3.96, 14.94], [0.0, 7.96, 14.94], [-7.06, 5.96, 14.94], [-9.89, 7.97, 16.94], [-8.48, 1.96, 16.94], [-8.48, 5.97, 16.94], [-9.89, 3.97, 16.95], [-7.06, 5.97, 18.94], [0.0, 7.98, 18.94], [-11.3, 3.97, 18.94], [-7.06, 1.97, 18.95], [-9.89, 3.98, 20.94], [-8.48, 5.98, 20.95], [-8.48, 1.98, 20.95], [-9.89, 7.99, 20.95], [-7.06, 1.97, 22.93], [-0.01, 4.03, 22.93], [-0.07, 7.93, 22.88], [-6.99, 5.99, 22.93], [-9.93, 7.87, 24.8], [-8.63, 1.91, 24.79], [-8.4, 5.96, 24.89], [-9.88, 4.02, 24.9], [-6.83, 6.02, 26.81], [-11.03, 7.88, 26.97], [-11.03, 4.19, 27.05], [-7.62, 1.8, 26.93], [-3.46, 0.56, 50.68], [-2.62, 5.76, 50.71], [-5.41, 5.81, 50.89], [-3.45, 4.58, 48.32], [-2.53, 1.89, 48.29], [-1.59, 7.22, 48.31], [-3.47, 0.55, 45.9], [-2.54, 5.87, 45.9], [-5.37, 5.86, 45.9], [-3.47, 4.55, 43.53], [-2.54, 1.87, 43.53], [-1.6, 7.2, 43.53], [-3.47, 0.55, 41.16], [-2.54, 5.87, 41.16], [-5.37, 5.86, 41.16], [-3.47, 4.55, 38.79], [-2.54, 1.87, 38.79], [-1.6, 7.2, 38.79], [-3.47, 0.55, 36.42], [-2.54, 5.87, 36.43], [-5.37, 5.86, 36.42], [-3.47, 4.55, 34.06], [-2.54, 1.87, 34.06], [-1.6, 7.2, 34.06], [-3.48, 0.54, 31.69], [-2.61, 5.78, 31.62], [-5.4, 5.88, 31.58], [-3.35, 4.56, 29.05], [-2.43, 1.85, 29.31], [-1.59, 7.26, 29.49], [-7.23, 3.23, 50.68], [-6.39, 0.42, 50.71], [-9.18, 0.48, 50.89], [-7.22, 7.25, 48.32], [-6.3, 4.56, 48.29], [-5.36, 1.89, 48.31], [-7.24, 3.22, 45.9], [-6.31, 0.53, 45.9], [-9.14, 0.53, 45.9], [-7.24, 7.22, 43.53], [-6.31, 4.54, 43.53], [-5.37, 1.86, 43.53], [-7.24, 3.22, 41.16], [-6.31, 0.53, 41.16], [-9.14, 0.53, 41.16], [-7.24, 7.22, 38.79], [-6.31, 4.54, 38.79], [-5.37, 1.86, 38.79], [-7.24, 3.22, 36.42], [-6.31, 0.53, 36.43], [-9.14, 0.53, 36.42], [-7.24, 7.22, 34.06], [-6.31, 4.54, 34.06], [-5.37, 1.86, 34.06], [-7.21, 3.25, 31.59], [-6.32, 0.55, 31.64], [-9.14, 0.53, 31.68], [-7.39, 7.47, 29.13], [-6.33, 4.61, 29.21], [-5.14, 1.78, 29.16], [-11.0, 5.9, 50.68], [-10.16, 3.09, 50.71], [-1.64, 3.14, 50.89], [-10.99, 1.91, 48.32], [-10.06, 7.23, 48.29], [-9.12, 4.55, 48.31], [-11.01, 5.89, 45.9], [-10.08, 3.2, 45.9], [-1.6, 3.2, 45.9], [-11.01, 1.89, 43.53], [-10.08, 7.2, 43.53], [-9.14, 4.53, 43.53], [-11.01, 5.89, 41.16], [-10.08, 3.2, 41.16], [-1.6, 3.2, 41.16], [-11.01, 1.89, 38.79], [-10.08, 7.2, 38.79], [-9.14, 4.53, 38.79], [-11.01, 5.89, 36.42], [-10.08, 3.2, 36.43], [-1.6, 3.2, 36.42], [-11.01, 1.89, 34.06], [-10.08, 7.2, 34.06], [-9.14, 4.53, 34.06], [-11.02, 5.87, 31.72], [-10.05, 3.21, 31.71], [-1.58, 3.17, 31.64], [-10.81, 1.92, 29.26], [-10.16, 7.18, 29.29], [-9.22, 4.59, 29.26]], "relaxed_positions_A": [[-1.61, 1.96, 6.71], [-6.07, 3.95, 7.39], [-6.07, 7.97, 7.38], [-1.58, 5.96, 6.71], [-4.23, 7.96, 8.95], [-2.81, 1.95, 8.86], [-2.81, 5.96, 8.84], [-4.23, 3.96, 8.96], [-1.45, 5.95, 10.91], [-5.67, 7.95, 10.96], [-5.66, 3.96, 10.96], [-1.43, 1.96, 10.93], [-4.24, 3.95, 12.94], [-2.83, 5.95, 12.94], [-2.83, 1.95, 12.94], [-4.24, 7.96, 12.94], [-1.41, 1.96, 14.94], [-5.65, 3.96, 14.94], [-5.65, 7.96, 14.94], [-1.41, 5.96, 14.94], [-4.24, 7.97, 16.94], [-2.83, 1.96, 16.94], [-2.83, 5.97, 16.94], [-4.24, 3.97, 16.95], [-1.41, 5.97, 18.94], [-5.65, 7.98, 18.94], [-5.65, 3.97, 18.94], [-1.41, 1.97, 18.95], [-4.24, 3.98, 20.94], [-2.83, 5.98, 20.95], [-2.83, 1.98, 20.95], [-4.24, 7.99, 20.95], [-1.36, 1.99, 22.92], [-5.63, 3.95, 22.98], [-5.62, 0.0, 22.97], [-1.52, 5.95, 23.0], [-4.12, 0.07, 24.95], [-2.66, 2.03, 24.96], [-2.91, 5.95, 25.07], [-4.26, 3.88, 25.08], [-1.51, 5.94, 27.1], [-5.62, 0.3, 26.82], [-5.97, 3.61, 26.89], [-1.2, 2.06, 26.98], [-7.26, 1.96, 6.71], [-0.42, 3.95, 7.39], [-0.42, 7.97, 7.38], [-7.23, 5.96, 6.71], [-9.88, 7.96, 8.95], [-8.46, 1.95, 8.86], [-8.46, 5.96, 8.84], [-9.88, 3.96, 8.96], [-7.1, 5.95, 10.91], [-0.02, 7.95, 10.96], [-0.01, 3.96, 10.96], [-7.08, 1.96, 10.93], [-9.89, 3.95, 12.94], [-8.48, 5.95, 12.94], [-8.48, 1.95, 12.94], [-9.89, 7.96, 12.94], [-7.06, 1.96, 14.94], [-11.3, 3.96, 14.94], [0.0, 7.96, 14.94], [-7.06, 5.96, 14.94], [-9.89, 7.97, 16.94], [-8.48, 1.96, 16.94], [-8.48, 5.97, 16.94], [-9.89, 3.97, 16.95], [-7.06, 5.97, 18.94], [0.0, 7.98, 18.94], [-11.3, 3.97, 18.94], [-7.06, 1.97, 18.95], [-9.89, 3.98, 20.94], [-8.48, 5.98, 20.95], [-8.48, 1.98, 20.95], [-9.89, 7.99, 20.95], [-7.07, 1.97, 22.94], [-0.01, 4.04, 22.93], [-0.07, 7.92, 22.9], [-7.0, 5.98, 22.94], [-9.94, 7.85, 24.83], [-8.65, 1.9, 24.81], [-8.39, 5.96, 24.94], [-9.88, 4.03, 24.9], [-6.75, 6.0, 26.81], [-11.01, 7.87, 27.02], [-11.07, 4.14, 27.05], [-7.6, 1.78, 26.93], [-3.48, 0.58, 50.59], [-2.64, 5.77, 50.62], [-5.42, 5.82, 50.8], [-3.47, 4.59, 48.23], [-2.54, 1.9, 48.2], [-1.6, 7.23, 48.22], [-3.49, 0.56, 45.81], [-2.56, 5.88, 45.81], [-5.38, 5.88, 45.81], [-3.49, 4.57, 43.44], [-2.56, 1.88, 43.44], [-1.62, 7.21, 43.44], [-3.49, 0.56, 41.07], [-2.56, 5.88, 41.07], [-5.38, 5.88, 41.07], [-3.49, 4.57, 38.7], [-2.56, 1.88, 38.7], [-1.62, 7.21, 38.7], [-3.49, 0.56, 36.33], [-2.56, 5.88, 36.33], [-5.38, 5.88, 36.33], [-3.49, 4.57, 33.96], [-2.56, 1.88, 33.97], [-1.62, 7.21, 33.96], [-3.49, 0.55, 31.65], [-2.61, 5.81, 31.59], [-5.4, 5.91, 31.53], [-3.36, 4.57, 29.09], [-2.43, 1.9, 29.33], [-1.59, 7.29, 29.5], [-7.25, 3.24, 50.59], [-6.4, 0.43, 50.62], [-9.19, 0.49, 50.8], [-7.24, 7.26, 48.23], [-6.31, 4.57, 48.2], [-5.37, 1.9, 48.22], [-7.25, 3.23, 45.81], [-6.33, 0.54, 45.81], [-9.15, 0.54, 45.81], [-7.25, 7.23, 43.44], [-6.33, 4.55, 43.44], [-5.38, 1.87, 43.44], [-7.25, 3.23, 41.07], [-6.33, 0.54, 41.07], [-9.15, 0.54, 41.07], [-7.25, 7.23, 38.7], [-6.33, 4.55, 38.7], [-5.38, 1.87, 38.7], [-7.25, 3.23, 36.33], [-6.33, 0.54, 36.33], [-9.15, 0.54, 36.33], [-7.25, 7.23, 33.96], [-6.33, 4.55, 33.97], [-5.38, 1.87, 33.96], [-7.24, 3.26, 31.53], [-6.33, 0.56, 31.57], [-9.15, 0.55, 31.64], [-7.42, 7.5, 29.06], [-6.34, 4.63, 29.21], [-5.13, 1.76, 29.18], [-11.01, 5.91, 50.59], [-10.17, 3.1, 50.62], [-1.66, 3.16, 50.8], [-11.0, 1.92, 48.23], [-10.08, 7.24, 48.2], [-9.14, 4.57, 48.22], [-11.02, 5.9, 45.81], [-10.09, 3.21, 45.81], [-1.62, 3.21, 45.81], [-11.02, 1.9, 43.44], [-10.09, 7.22, 43.44], [-9.15, 4.54, 43.44], [-11.02, 5.9, 41.07], [-10.09, 3.21, 41.07], [-1.62, 3.21, 41.07], [-11.02, 1.9, 38.7], [-10.09, 7.22, 38.7], [-9.15, 4.54, 38.7], [-11.02, 5.9, 36.33], [-10.09, 3.21, 36.33], [-1.62, 3.21, 36.33], [-11.02, 1.9, 33.96], [-10.09, 7.22, 33.97], [-9.15, 4.54, 33.96], [-11.03, 5.86, 31.67], [-10.05, 3.22, 31.65], [-1.58, 3.2, 31.62], [-10.85, 1.94, 29.26], [-10.14, 7.24, 29.35], [-9.24, 4.62, 29.23]], "largest_force_eV_per_A": 0.011}, "notes_on_the_results": {"warnings": ["Alone, the slab of ErAuSn has states deep in its gap, as a face that isn't fully reconstructed does. Its bare levels, the dipole and the work may therefore be far from a real surface's, and so may the line-up where the crystals hardly bond.", "r²SCAN all but closes ErAuSn's gap, so its edges are less sure.", "The joined cell has next to no gap in r²SCAN, so the offsets depend on how the states there are filled."]}, "run_times": ["structure search with the learned potential PET-MAD and D3 (178 atoms): 351 s on 16 vCPUs (AMD EPYC).", "r²SCAN+rVV10 potentials and edges of a bulk crystal in our DFT code, 2 runs (3 to 4 atoms): 7 to 11 s each on 16 vCPUs (AMD EPYC, Intel Xeon).", "HSE06 band edges of a bulk crystal in our DFT code (4 atoms): 9 s on 16 vCPUs (AMD EPYC).", "HSE06 band edges of a bulk crystal in our DFT code (3 atoms): 78 s on 16 vCPUs (Intel Xeon).", "r²SCAN+rVV10 relaxation of a slab in our DFT code, 3 runs (88 to 178 atoms): 113 to 524 s each on 16 vCPUs (AMD EPYC, Intel Xeon).", "r²SCAN+rVV10 single point of a slab in our DFT code, 3 runs (88 to 178 atoms): 64 to 534 s each on 16 vCPUs (AMD EPYC, Intel Xeon)."]}